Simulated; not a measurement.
{"series": "Solutes and the host's own atoms diffusing along the Σ13 (31-40)[0001] symmetric tilt boundary of Ru (hcp)", "what_changes": "the moving element", "about": "These values are gathered from the members' own records, and the series may have further members that aren't given here. A pair of members is compared in the methods that have both. The methods disagree on it if two put it in opposite orders, each by more than any stated margin, and it's otherwise too close to tell if one is within that margin. Signs are counted likewise. A percentage is null where the mean size is within the margin. Agreement between methods doesn't show that they're right.", "quantities": [{"quantity": "activation energy in the easiest direction, in eV", "methods_and_checks": [{"for": ["H", "B", "C", "N", "O", "F", "Mg", "Al", "Si", "P", "S", "Cl", "Ti", "Ni", "Cu", "Zn", "Zr", "Mo", "Ru's own atoms", "Ag", "Sn", "Ta", "W"], "about": "r²SCAN forms and saddles in the DFT code, from a learned potential's search, with the other methods as single points on those structures, scaled to their own lattices. They're at 0 K, with one defect in a small periodic cell. Each activation energy counts from the lowest state in its own cell, so a boundary that binds the mover can have a higher one than the crystal and still carry more. H, B, C, N and O were made to travel only as interstitials. This sort missed its lab check, of activation energies in metals. Differences between guests in one metal were off by 0.41 eV, or 148% of their measured size. Differences between metals' self-diffusion were off by 0.50 eV, or 54% of their measured size. Most guests' measurements are of the triple product, which includes segregation, and were compared with the route's top over the guest in the perfect crystal. The median of three of our higher-energy boundaries stood for a polycrystal. Each was taken in its easiest direction, though a real polycrystal needs the harder ones too."}, {"for": ["Mn", "Co"], "about": "r²SCAN forms and saddles in the DFT code, from a learned potential's search, with the other methods as single points on those structures, scaled to their own lattices. They're at 0 K, with one defect in a small periodic cell. Each activation energy counts from the lowest state in its own cell, so a boundary that binds the mover can have a higher one than the crystal and still carry more. H, B, C, N and O were made to travel only as interstitials. This sort missed its lab check, of activation energies in metals. Differences between guests in one metal were off by 0.41 eV, or 148% of their measured size. Differences between metals' self-diffusion were off by 0.50 eV, or 54% of their measured size. Most guests' measurements are of the triple product, which includes segregation, and were compared with the route's top over the guest in the perfect crystal. The median of three of our higher-energy boundaries stood for a polycrystal. Each was taken in its easiest direction, though a real polycrystal needs the harder ones too."}], "members": [{"member": "H", "r²SCAN": 0.21, "PBEsol": 0.24, "RPBE": 0.2}, {"member": "B", "r²SCAN": 1.13, "PBEsol": 1.26, "RPBE": 1.08}, {"member": "C", "r²SCAN": 0.74, "PBEsol": 0.89}, {"member": "N", "r²SCAN": 0.54, "PBEsol": 0.58, "RPBE": 0.51}, {"member": "O", "PBEsol": 0.95}, {"member": "F", "r²SCAN": 1.28, "PBEsol": 1.28, "RPBE": 1.25}, {"member": "Mg", "r²SCAN": 3.11, "PBEsol": 3.31, "RPBE": 2.96}, {"member": "Al", "r²SCAN": 2.76, "PBEsol": 2.95, "RPBE": 2.6}, {"member": "Si", "r²SCAN": 2.7, "PBEsol": 2.86, "RPBE": 2.52}, {"member": "P", "r²SCAN": 2.34, "PBEsol": 2.54, "RPBE": 2.13}, {"member": "S", "r²SCAN": 1.69, "PBEsol": 1.85, "RPBE": 1.51}, {"member": "Cl", "r²SCAN": 2.16, "PBEsol": 2.03, "RPBE": 2.06}, {"member": "Ti", "r²SCAN": 3.13, "PBEsol": 3.39, "RPBE": 2.98}, {"member": "Mn", "r²SCAN": 2.78, "PBEsol": 2.62, "RPBE": 2.44}, {"member": "Co", "r²SCAN": 2.74, "PBEsol": 2.96, "RPBE": 2.58}, {"member": "Ni", "r²SCAN": 2.66, "PBEsol": 2.83, "RPBE": 2.5}, {"member": "Cu", "r²SCAN": 2.78, "PBEsol": 2.97, "RPBE": 2.63}, {"member": "Zn", "r²SCAN": 2.82, "PBEsol": 3.0, "RPBE": 2.65}, {"member": "Zr", "r²SCAN": 3.42, "PBEsol": 3.71, "RPBE": 3.25}, {"member": "Mo", "r²SCAN": 2.99, "PBEsol": 3.27, "RPBE": 2.79}, {"member": "Ru's own atoms", "r²SCAN": 2.51, "PBEsol": 2.68, "RPBE": 2.36}, {"member": "Ag", "r²SCAN": 3.25, "PBEsol": 3.35, "RPBE": 3.06}, {"member": "Sn", "r²SCAN": 2.85, "PBEsol": 2.99, "RPBE": 2.65}, {"member": "Ta", "r²SCAN": 3.21, "PBEsol": 3.5, "RPBE": 3.04}, {"member": "W", "r²SCAN": 3.02, "PBEsol": 3.19, "RPBE": 2.83}]}, {"quantity": "segregation energy of the lowest state, in eV (negative where it's bound)", "methods_and_checks": [{"for": ["H", "B", "C", "N", "O", "F", "Mg", "Al", "Si", "P", "S", "Cl", "Ti", "Ni", "Cu", "Zn", "Zr", "Mo", "Ag", "Sn", "Ta", "W"], "about": "r²SCAN forms and saddles in the DFT code, from a learned potential's search, with the other methods as single points on those structures, scaled to their own lattices. They're at 0 K, with one defect in a small periodic cell. Each activation energy counts from the lowest state in its own cell, so a boundary that binds the mover can have a higher one than the crystal and still carry more. H, B, C, N and O were made to travel only as interstitials. This sort missed its lab check, of activation energies in metals. Differences between guests in one metal were off by 0.41 eV, or 148% of their measured size. Differences between metals' self-diffusion were off by 0.50 eV, or 54% of their measured size. Most guests' measurements are of the triple product, which includes segregation, and were compared with the route's top over the guest in the perfect crystal. The median of three of our higher-energy boundaries stood for a polycrystal. Each was taken in its easiest direction, though a real polycrystal needs the harder ones too."}, {"for": ["Mn", "Co"], "about": "r²SCAN forms and saddles in the DFT code, from a learned potential's search, with the other methods as single points on those structures, scaled to their own lattices. They're at 0 K, with one defect in a small periodic cell. Each activation energy counts from the lowest state in its own cell, so a boundary that binds the mover can have a higher one than the crystal and still carry more. H, B, C, N and O were made to travel only as interstitials. This sort missed its lab check, of activation energies in metals. Differences between guests in one metal were off by 0.41 eV, or 148% of their measured size. Differences between metals' self-diffusion were off by 0.50 eV, or 54% of their measured size. Most guests' measurements are of the triple product, which includes segregation, and were compared with the route's top over the guest in the perfect crystal. The median of three of our higher-energy boundaries stood for a polycrystal. Each was taken in its easiest direction, though a real polycrystal needs the harder ones too."}], "members": [{"member": "H", "r²SCAN": -0.22, "PBEsol": -0.21, "RPBE": -0.19}, {"member": "B", "r²SCAN": -1.81, "PBEsol": -1.96, "RPBE": -1.64}, {"member": "C", "r²SCAN": -1.22, "PBEsol": -1.3, "RPBE": -1.06}, {"member": "N", "r²SCAN": -1.52, "PBEsol": -1.58, "RPBE": -1.39}, {"member": "O", "r²SCAN": -1.84, "PBEsol": -1.99, "RPBE": -1.72}, {"member": "F", "r²SCAN": -1.95, "PBEsol": -1.94, "RPBE": -1.8}, {"member": "Mg", "r²SCAN": -1.3, "PBEsol": -1.33, "RPBE": -1.25}, {"member": "Al", "r²SCAN": -0.74, "PBEsol": -0.8, "RPBE": -0.69}, {"member": "Si", "r²SCAN": -1.45, "PBEsol": -1.47, "RPBE": -1.36}, {"member": "P", "r²SCAN": -2.24, "PBEsol": -2.23, "RPBE": -2.09}, {"member": "S", "r²SCAN": -2.41, "PBEsol": -2.47, "RPBE": -2.18}, {"member": "Cl", "r²SCAN": -2.02, "PBEsol": -1.86, "RPBE": -1.82}, {"member": "Ti", "r²SCAN": -0.81, "PBEsol": -0.87, "RPBE": -0.79}, {"member": "Mn", "r²SCAN": -0.53, "PBEsol": -0.41, "RPBE": -0.36}, {"member": "Co", "r²SCAN": -0.63, "PBEsol": -0.5, "RPBE": -0.45}, {"member": "Ni", "r²SCAN": -0.62, "PBEsol": -0.66, "RPBE": -0.55}, {"member": "Cu"}, {"member": "Zn"}, {"member": "Zr", "r²SCAN": -1.81, "PBEsol": -1.88, "RPBE": -1.7}, {"member": "Mo", "r²SCAN": -0.38, "PBEsol": -0.44, "RPBE": -0.34}, {"member": "Ag", "r²SCAN": -1.22, "PBEsol": -1.13, "RPBE": -1.17}, {"member": "Sn", "r²SCAN": -1.16, "PBEsol": -1.22, "RPBE": -1.12}, {"member": "Ta", "r²SCAN": -0.89, "PBEsol": -1.0, "RPBE": -0.85}, {"member": "W", "r²SCAN": -0.34, "PBEsol": -0.32, "RPBE": -0.3}]}, {"quantity": "activation energy in the easiest direction less the perfect crystal's, in eV", "methods_and_checks": [{"for": ["H", "B", "C", "N", "O", "F", "Mg", "Al", "Si", "P", "S", "Cl", "Ti", "Ni", "Cu", "Zn", "Zr", "Mo", "Ru's own atoms", "Ag", "Sn", "Ta", "W"], "about": "r²SCAN forms and saddles in the DFT code, from a learned potential's search, with the other methods as single points on those structures, scaled to their own lattices. They're at 0 K, with one defect in a small periodic cell. Each activation energy counts from the lowest state in its own cell, so a boundary that binds the mover can have a higher one than the crystal and still carry more. H, B, C, N and O were made to travel only as interstitials. This sort missed its lab check, of activation energies in metals. Differences between guests in one metal were off by 0.41 eV, or 148% of their measured size. Differences between metals' self-diffusion were off by 0.50 eV, or 54% of their measured size. Most guests' measurements are of the triple product, which includes segregation, and were compared with the route's top over the guest in the perfect crystal. The median of three of our higher-energy boundaries stood for a polycrystal. Each was taken in its easiest direction, though a real polycrystal needs the harder ones too."}, {"for": ["Mn", "Co"], "about": "r²SCAN forms and saddles in the DFT code, from a learned potential's search, with the other methods as single points on those structures, scaled to their own lattices. They're at 0 K, with one defect in a small periodic cell. Each activation energy counts from the lowest state in its own cell, so a boundary that binds the mover can have a higher one than the crystal and still carry more. H, B, C, N and O were made to travel only as interstitials. This sort missed its lab check, of activation energies in metals. Differences between guests in one metal were off by 0.41 eV, or 148% of their measured size. Differences between metals' self-diffusion were off by 0.50 eV, or 54% of their measured size. Most guests' measurements are of the triple product, which includes segregation, and were compared with the route's top over the guest in the perfect crystal. The median of three of our higher-energy boundaries stood for a polycrystal. Each was taken in its easiest direction, though a real polycrystal needs the harder ones too."}], "members": [{"member": "H", "r²SCAN": -0.31, "PBEsol": -0.35, "RPBE": -0.3}, {"member": "B", "r²SCAN": -0.62, "PBEsol": -0.55, "RPBE": -0.59}, {"member": "C", "PBEsol": -0.69}, {"member": "N", "r²SCAN": -0.47, "PBEsol": -0.48, "RPBE": -0.37}, {"member": "O", "r²SCAN": -0.31, "PBEsol": -0.08, "RPBE": -0.21}, {"member": "F", "r²SCAN": -0.66, "RPBE": -0.7}, {"member": "Mg", "r²SCAN": -1.79, "PBEsol": -1.85, "RPBE": -1.58}, {"member": "Al", "r²SCAN": -1.99, "PBEsol": -2.08, "RPBE": -1.83}, {"member": "Si", "r²SCAN": -1.62, "PBEsol": -1.76, "RPBE": -1.49}, {"member": "P", "r²SCAN": -1.28, "PBEsol": -1.42, "RPBE": -1.22}, {"member": "S", "r²SCAN": -1.3, "PBEsol": -1.39, "RPBE": -1.25}, {"member": "Cl", "r²SCAN": -1.85, "PBEsol": -2.05, "RPBE": -1.77}, {"member": "Ti", "r²SCAN": -1.93, "PBEsol": -1.93, "RPBE": -1.74}, {"member": "Mn", "r²SCAN": -2.2, "PBEsol": -2.64, "RPBE": -2.19}, {"member": "Co", "r²SCAN": -2.07, "PBEsol": -2.23, "RPBE": -2.0}, {"member": "Ni", "r²SCAN": -2.16, "PBEsol": -2.28, "RPBE": -2.02}, {"member": "Cu", "r²SCAN": -1.96, "PBEsol": -2.05, "RPBE": -1.8}, {"member": "Zn", "r²SCAN": -1.89, "PBEsol": -1.98, "RPBE": -1.75}, {"member": "Zr", "r²SCAN": -1.33, "PBEsol": -1.31, "RPBE": -1.17}, {"member": "Mo", "r²SCAN": -2.27, "PBEsol": -2.28, "RPBE": -2.1}, {"member": "Ru's own atoms", "r²SCAN": -2.76, "PBEsol": -2.89, "RPBE": -2.55}, {"member": "Ag", "r²SCAN": -1.54, "PBEsol": -1.76, "RPBE": -1.39}, {"member": "Sn", "r²SCAN": -1.93, "PBEsol": -2.06, "RPBE": -1.79}, {"member": "Ta", "r²SCAN": -1.89, "PBEsol": -1.86, "RPBE": -1.7}, {"member": "W", "r²SCAN": -2.24, "PBEsol": -2.36, "RPBE": -2.08}]}, {"quantity": "activation energy of that mover's dilute flux in the easiest direction less the perfect crystal's, in eV (with the segregation energy counted)", "methods_and_checks": [{"for": ["H", "B", "C", "N", "O", "F", "Mg", "Al", "Si", "P", "S", "Cl", "Ti", "Ni", "Cu", "Zn", "Zr", "Mo", "Ag", "Sn", "Ta", "W"], "about": "r²SCAN forms and saddles in the DFT code, from a learned potential's search, with the other methods as single points on those structures, scaled to their own lattices. They're at 0 K, with one defect in a small periodic cell. Each activation energy counts from the lowest state in its own cell, so a boundary that binds the mover can have a higher one than the crystal and still carry more. H, B, C, N and O were made to travel only as interstitials. This sort missed its lab check, of activation energies in metals. Differences between guests in one metal were off by 0.41 eV, or 148% of their measured size. Differences between metals' self-diffusion were off by 0.50 eV, or 54% of their measured size. Most guests' measurements are of the triple product, which includes segregation, and were compared with the route's top over the guest in the perfect crystal. The median of three of our higher-energy boundaries stood for a polycrystal. Each was taken in its easiest direction, though a real polycrystal needs the harder ones too."}, {"for": ["Mn", "Co"], "about": "r²SCAN forms and saddles in the DFT code, from a learned potential's search, with the other methods as single points on those structures, scaled to their own lattices. They're at 0 K, with one defect in a small periodic cell. Each activation energy counts from the lowest state in its own cell, so a boundary that binds the mover can have a higher one than the crystal and still carry more. H, B, C, N and O were made to travel only as interstitials. This sort missed its lab check, of activation energies in metals. Differences between guests in one metal were off by 0.41 eV, or 148% of their measured size. Differences between metals' self-diffusion were off by 0.50 eV, or 54% of their measured size. Most guests' measurements are of the triple product, which includes segregation, and were compared with the route's top over the guest in the perfect crystal. The median of three of our higher-energy boundaries stood for a polycrystal. Each was taken in its easiest direction, though a real polycrystal needs the harder ones too."}], "members": [{"member": "H", "r²SCAN": -0.53, "PBEsol": -0.56, "RPBE": -0.49}, {"member": "B", "r²SCAN": -2.43, "PBEsol": -2.51, "RPBE": -2.23}, {"member": "C", "r²SCAN": -1.94, "PBEsol": -1.99, "RPBE": -1.78}, {"member": "N", "r²SCAN": -1.99, "PBEsol": -2.06, "RPBE": -1.75}, {"member": "O", "r²SCAN": -2.15, "PBEsol": -2.08, "RPBE": -1.93}, {"member": "F", "r²SCAN": -2.61, "PBEsol": -2.58, "RPBE": -2.5}, {"member": "Mg", "r²SCAN": -3.09, "PBEsol": -3.19, "RPBE": -2.83}, {"member": "Al", "r²SCAN": -2.73, "PBEsol": -2.88, "RPBE": -2.52}, {"member": "Si", "r²SCAN": -3.07, "PBEsol": -3.23, "RPBE": -2.86}, {"member": "P", "r²SCAN": -3.52, "PBEsol": -3.65, "RPBE": -3.31}, {"member": "S", "r²SCAN": -3.71, "PBEsol": -3.85, "RPBE": -3.43}, {"member": "Cl", "r²SCAN": -3.87, "PBEsol": -3.91, "RPBE": -3.58}, {"member": "Ti", "r²SCAN": -2.74, "PBEsol": -2.81, "RPBE": -2.53}, {"member": "Mn", "r²SCAN": -2.73, "PBEsol": -3.06, "RPBE": -2.56}, {"member": "Co", "r²SCAN": -2.7, "PBEsol": -2.73, "RPBE": -2.45}, {"member": "Ni", "r²SCAN": -2.78, "PBEsol": -2.94, "RPBE": -2.56}, {"member": "Cu", "r²SCAN": -2.68, "PBEsol": -2.83, "RPBE": -2.44}, {"member": "Zn", "r²SCAN": -2.65, "PBEsol": -2.81, "RPBE": -2.44}, {"member": "Zr", "r²SCAN": -3.15, "PBEsol": -3.2, "RPBE": -2.88}, {"member": "Mo", "r²SCAN": -2.65, "PBEsol": -2.72, "RPBE": -2.44}, {"member": "Ag", "r²SCAN": -2.76, "PBEsol": -2.89, "RPBE": -2.56}, {"member": "Sn", "r²SCAN": -3.1, "PBEsol": -3.28, "RPBE": -2.92}, {"member": "Ta", "r²SCAN": -2.78, "PBEsol": -2.87, "RPBE": -2.55}, {"member": "W", "r²SCAN": -2.59, "PBEsol": -2.69, "RPBE": -2.37}], "agreement": {"margin": 0.05, "PBEsol against r²SCAN": {"on_each_member's_sign": {"agree": 24, "disagree": 0}, "on_each_pair's_order": {"agree": 234, "disagree": 0, "too_close_to_tell": 42}, "mean_difference": -0.0988, "mean_absolute_difference_as_percent_of_the_mean_size": 4.0, "mean_absolute_difference_in_changes_between_members_as_percent_of_their_mean_size": 13.0}, "RPBE against r²SCAN": {"on_each_member's_sign": {"agree": 24, "disagree": 0}, "on_each_pair's_order": {"agree": 235, "disagree": 1, "too_close_to_tell": 40}, "mean_difference": 0.21, "mean_absolute_difference_as_percent_of_the_mean_size": 7.8, "mean_absolute_difference_in_changes_between_members_as_percent_of_their_mean_size": 8.3}}}]}